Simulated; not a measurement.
{"series": "Thermal ALD from Mo(N(CH3)2)4 and HCOOH", "what_changes": "the film or its face", "about": "These values are gathered from the members' own records, and the series may have further members that aren't given here. A pair of members is compared in the methods that have both. The methods disagree on it if two put it in opposite orders, each by more than any stated margin, and it's otherwise too close to tell if one is within that margin. Signs are counted likewise. A percentage is null where the mean size is within the margin. Agreement between methods doesn't show that they're right.", "quantities": [{"quantity": "the lowest temperature at which the film grows, limited or not, in K", "methods_and_checks": ["Our own mean-field simulations of thermal ALD on one face of the film, every 25 °C from 50 to 650 °C, with rate constants from plane-wave DFT: rev-vdW-DF2's structures and vibrations, and each functional's single points. Doses are 10 Pa of the precursor for 2 s and 100 Pa of each co-reactant for 10 s. optB88-vdW is close kin to rev-vdW-DF2, and RPBE has no dispersion, which can give a molecule a false barrier to landing. The model has only the film's own surface and buries free carbon only where a quantity says so, so it can miss the decomposition that ends a real window. It assumes that by-products never return, so that an uphill cycle can run, that a dose of Si or B limits itself, and that just one layer of a compound film can react in a cycle, and mixes freely. It also assumes that H and a co-reactant's own species don't crowd the precursor's, though in DFT's layers they do. Many windows rest on that, so a note gives rev-vdW-DF2's value with shared crowding where it differs. Each cycle has its own list of steps, whose choice can change a carbon-bearing precursor's growth hundreds of times, and decide whether there is any. A full layer can jam, since a step's products need their whole size in it, which can give a false lack of growth. Growth can be very sensitive to those sizes: making one residue 7% smaller cut one cycle's a hundredfold, and giving fragments that differ only in H their own sizes, in place of one, moved some onsets by over 200 K, in several functionals alike. Growth counts as the film's where it's near its composition, the precursor doesn't go on depositing with its residues, and no one foreign solid stays favoured, with over one atom a nm² of its foreign elements on the face, through all the doses (in unlimited growth, the precursor's) of the last cycle, or of most of the last ones where they swing. One usually is after some dose, so a real film may be impure. Growth doesn't count as self-limited where a longer dose of the precursor, or of a co-reactant with Al or Zn, was found to raise the deposit steeply, to several layers. All four functionals put every checked deposition from a halide, a carbonyl or RuO4 too far uphill, by about half of its enthalpy's mean size, so a lack of growth, or etching, may be false even where they agree. This model missed our pass mark against published processes (70% of each outcome right, and temperatures within 50 K, better than guessing their median and 75% in order). So did an earlier version, whose cases guided its changes. It ran at its own doses, on flat faces, and is fitted to no case, but wasn't built blind to any. Growth counted, self-limited or not, at any temperature that the paper tried, unless one foreign solid stayed favoured. The figures are rev-vdW-DF2's. Its new cases are too few for a pass. Of 6 processes that grew the metal, it grew it in 3, but all of those are just old cases with one more dose. In 6 that grew an oxide or a nitride, it grew no metal, but nothing else either. For 7 precursors, its temperatures of decomposition were a mean 219 K from the published ones (42% of the absolute temperature; +162 K with its sign), or 120 K (23%; +40 K) if their carbon can become graphite, against 85 K for guessing their median. Many of the published ones are only upper bounds, and one is disputed. On the old cases, which are no test of the changes, it grew the metal in 19 of the 24 that did (RPBE in 4, and rev-vdW-DF2 in 2 if every adsorbate crowds every other), and wrongly in 3 of the 11 that didn't. It was off by 78 K (16%; +58 K) in 18 lowest reported temperatures of growth, against 47 K for guessing, and by 267 K (50%; +255 K) in 8 of decomposition, or 126 K (24%; +37 K) with graphite, against 86 K. Temperatures outside 50 to 650 °C count as those ends, and without graphite 9 of the 15 precursors didn't decompose below 650 °C. Most of the processes that grew the metal burn the ligands of Ru, Rh or Ir, and none confirms the model's growth from a chloride, or of a silicide or an aluminide. The model also missed our pass mark on published processes for Co, Cu, Ni, Pt, W and four nitrides, with no silicide or aluminide among them. They were listed beforehand, but the model was then changed after runs on closely related cycles, and a few weren't calculated. In rev-vdW-DF2 it grew the metal in 13 of 15 that did (7 if every adsorbate crowds every other, and 4 in RPBE), though two of those were only a Cu precursor's own decomposition. The count stayed at 13 until more of nitrogen's steps were added, which made it 14, but that came after these results had been seen, so the gain is no test. It grew the metal in just 2 of 12 more that had been set aside as poorer tests. It grew a conducting nitride in 2 of 10 that did, and only from 450 °C. Of 28 that gave an oxide, another nitride or nothing, it wrongly grew the conductor in 11 (4 with that crowding), and nothing in 14. With O₂ or O₃ as the only co-reactant, all 12 processes of Co, Cu, Ni and W really gave oxides, but it gave the metal in 7. It was off by a mean 122 K (23% of the absolute temperature; +89 K with its sign) in 11 lowest reported temperatures of growth, most of all on the nitrides, against 79 K for guessing their median. In 11 temperatures of decomposition, many only bounds and none on Cu or Ni, it was off by 264 K (51%; +264 K), or 135 K (26%; +84 K) with graphite, against 66 K. Those figures count as 650 °C the 2 that didn't grow below that, and the 7 that didn't decompose (1 with graphite)."], "members": [{"member": "Mo(110)", "note": "None up to 923 K in RPBE. With shared crowding, none. The cycles already deposit from 348 K in r²SCAN+rVV10 (solid MoO2) and 323 K in optB88-vdW (solid MoO2), and only the favouring of that solid keeps this from counting. How much of it would form wasn't calculated. At 525 °C rev-vdW-DF2 favours solid MoC after Mo(N(CH3)2)4, by 0.30 eV an atom; and MoO2 after HCOOH, by 0.64 eV an atom. The model keeps such atoms on top, for another dose to remove, so a real film may be less pure, or that solid. The precursor's carbon has no sink in the model's main runs, so any that stays shuts the face, and limits the growth by assumption. A lack of deposition by the precursor alone, or a window's upper end, is therefore no sign that it's stable. In the other limit, if its carbon can also become graphite with no barrier, which may be too easy, the precursor alone first goes on depositing at 525 °C in rev-vdW-DF2. Only bare C atoms and chains become graphite, so any other fragments can jam the face, and delay that by over 100 K. Near or below the simulated amounts of O*, DFT's layers rebuild the face or react, so their saturation is unsure, and a real face may go on reacting.", "rev-vdW-DF2": 798.0, "r²SCAN+rVV10": 848.0, "optB88-vdW": 798.0}, {"member": "Mo(111)", "note": "None up to 923 K in RPBE. With shared crowding, none. The cycles already deposit from 498 K in rev-vdW-DF2 (solid MoC), 523 K in r²SCAN+rVV10 (solid MoC) and 473 K in optB88-vdW (solid MoO2), and only the favouring of that solid keeps this from counting. How much of it would form wasn't calculated. The precursor's carbon has no sink in the model's main runs, so any that stays shuts the face, and limits the growth by assumption. A lack of deposition by the precursor alone, or a window's upper end, is therefore no sign that it's stable. In the other limit, if its carbon can also become graphite with no barrier, which may be too easy, the precursor alone first goes on depositing at 225 °C in rev-vdW-DF2. Only bare C atoms and chains become graphite, so any other fragments can jam the face, and delay that by over 100 K. At 175 °C in rev-vdW-DF2 the cycles don't settle, but swing, and their mean is given. Such swings need the model's uniform layer, and may not be real. Near or below the simulated amounts of N* and O*, DFT's layers rebuild the face or react, so their saturation is unsure, and a real face may go on reacting.", "rev-vdW-DF2": 823.0, "r²SCAN+rVV10": 823.0, "optB88-vdW": 873.0}, {"member": "Mo(321)", "note": "With shared crowding, none. The cycles already deposit from 573 K in rev-vdW-DF2 (solid MoO2), 548 K in r²SCAN+rVV10 (solid MoO2) and 573 K in optB88-vdW (solid MoO2), and only the favouring of that solid keeps this from counting. How much of it would form wasn't calculated. At 375 °C rev-vdW-DF2 favours solid MoC after Mo(N(CH3)2)4, by 0.31 eV an atom; and MoO2 after HCOOH, by 0.59 eV an atom. The model keeps such atoms on top, for another dose to remove, so a real film may be less pure, or that solid. In the model all sites are alike, and each fragment and top has the best place that was found, so on this face every site can act as the step's edge, and the terraces have no paths of their own. The precursor's carbon has no sink in the model's main runs, so any that stays shuts the face, and limits the growth by assumption. A lack of deposition by the precursor alone, or a window's upper end, is therefore no sign that it's stable. In the other limit, if its carbon can also become graphite with no barrier, which may be too easy, the precursor alone first goes on depositing at 300 °C in rev-vdW-DF2. Only bare C atoms and chains become graphite, so any other fragments can jam the face, and delay that by over 100 K. Near or below the simulated amounts of C* and O*, DFT's layers rebuild the face or react, so their saturation is unsure, and a real face may go on reacting.", "rev-vdW-DF2": 623.0, "r²SCAN+rVV10": 673.0, "optB88-vdW": 648.0, "RPBE": 798.0}], "agreement": {"margin": 25.0, "all methods but RPBE": {"on_each_member's_sign": {"agree": 3, "disagree": 0}, "on_each_pair's_order": {"agree": 2, "disagree": 0, "too_close_to_tell": 1}}, "all methods": {"on_each_member's_sign": {"agree": 3, "disagree": 0}, "on_each_pair's_order": {"agree": 2, "disagree": 0, "too_close_to_tell": 1}}, "r²SCAN+rVV10 against rev-vdW-DF2": {"on_each_member's_sign": {"agree": 3, "disagree": 0}, "on_each_pair's_order": {"agree": 2, "disagree": 0, "too_close_to_tell": 1}, "mean_difference": 33.3, "mean_absolute_difference_as_percent_of_the_mean_size": 4.5, "mean_absolute_difference_in_changes_between_members_as_percent_of_their_mean_size": 25.0}, "optB88-vdW against rev-vdW-DF2": {"on_each_member's_sign": {"agree": 3, "disagree": 0}, "on_each_pair's_order": {"agree": 2, "disagree": 0, "too_close_to_tell": 1}, "mean_difference": 25.0, "mean_absolute_difference_as_percent_of_the_mean_size": 3.3, "mean_absolute_difference_in_changes_between_members_as_percent_of_their_mean_size": 25.0}}}, {"quantity": "the lowest temperature at which one dose of the precursor by itself leaves a C atom a nm² in broken ligands, in K", "methods_and_checks": ["Our own mean-field simulations of thermal ALD on one face of the film, every 25 °C from 50 to 650 °C, with rate constants from plane-wave DFT: rev-vdW-DF2's structures and vibrations, and each functional's single points. Doses are 10 Pa of the precursor for 2 s and 100 Pa of each co-reactant for 10 s. optB88-vdW is close kin to rev-vdW-DF2, and RPBE has no dispersion, which can give a molecule a false barrier to landing. The model has only the film's own surface and buries free carbon only where a quantity says so, so it can miss the decomposition that ends a real window. It assumes that by-products never return, so that an uphill cycle can run, that a dose of Si or B limits itself, and that just one layer of a compound film can react in a cycle, and mixes freely. It also assumes that H and a co-reactant's own species don't crowd the precursor's, though in DFT's layers they do. Many windows rest on that, so a note gives rev-vdW-DF2's value with shared crowding where it differs. Each cycle has its own list of steps, whose choice can change a carbon-bearing precursor's growth hundreds of times, and decide whether there is any. A full layer can jam, since a step's products need their whole size in it, which can give a false lack of growth. Growth can be very sensitive to those sizes: making one residue 7% smaller cut one cycle's a hundredfold, and giving fragments that differ only in H their own sizes, in place of one, moved some onsets by over 200 K, in several functionals alike. Growth counts as the film's where it's near its composition, the precursor doesn't go on depositing with its residues, and no one foreign solid stays favoured, with over one atom a nm² of its foreign elements on the face, through all the doses (in unlimited growth, the precursor's) of the last cycle, or of most of the last ones where they swing. One usually is after some dose, so a real film may be impure. Growth doesn't count as self-limited where a longer dose of the precursor, or of a co-reactant with Al or Zn, was found to raise the deposit steeply, to several layers. All four functionals put every checked deposition from a halide, a carbonyl or RuO4 too far uphill, by about half of its enthalpy's mean size, so a lack of growth, or etching, may be false even where they agree. This model missed our pass mark against published processes (70% of each outcome right, and temperatures within 50 K, better than guessing their median and 75% in order). So did an earlier version, whose cases guided its changes. It ran at its own doses, on flat faces, and is fitted to no case, but wasn't built blind to any. Growth counted, self-limited or not, at any temperature that the paper tried, unless one foreign solid stayed favoured. The figures are rev-vdW-DF2's. Its new cases are too few for a pass. Of 6 processes that grew the metal, it grew it in 3, but all of those are just old cases with one more dose. In 6 that grew an oxide or a nitride, it grew no metal, but nothing else either. For 7 precursors, its temperatures of decomposition were a mean 219 K from the published ones (42% of the absolute temperature; +162 K with its sign), or 120 K (23%; +40 K) if their carbon can become graphite, against 85 K for guessing their median. Many of the published ones are only upper bounds, and one is disputed. On the old cases, which are no test of the changes, it grew the metal in 19 of the 24 that did (RPBE in 4, and rev-vdW-DF2 in 2 if every adsorbate crowds every other), and wrongly in 3 of the 11 that didn't. It was off by 78 K (16%; +58 K) in 18 lowest reported temperatures of growth, against 47 K for guessing, and by 267 K (50%; +255 K) in 8 of decomposition, or 126 K (24%; +37 K) with graphite, against 86 K. Temperatures outside 50 to 650 °C count as those ends, and without graphite 9 of the 15 precursors didn't decompose below 650 °C. Most of the processes that grew the metal burn the ligands of Ru, Rh or Ir, and none confirms the model's growth from a chloride, or of a silicide or an aluminide. The model also missed our pass mark on published processes for Co, Cu, Ni, Pt, W and four nitrides, with no silicide or aluminide among them. They were listed beforehand, but the model was then changed after runs on closely related cycles, and a few weren't calculated. In rev-vdW-DF2 it grew the metal in 13 of 15 that did (7 if every adsorbate crowds every other, and 4 in RPBE), though two of those were only a Cu precursor's own decomposition. The count stayed at 13 until more of nitrogen's steps were added, which made it 14, but that came after these results had been seen, so the gain is no test. It grew the metal in just 2 of 12 more that had been set aside as poorer tests. It grew a conducting nitride in 2 of 10 that did, and only from 450 °C. Of 28 that gave an oxide, another nitride or nothing, it wrongly grew the conductor in 11 (4 with that crowding), and nothing in 14. With O₂ or O₃ as the only co-reactant, all 12 processes of Co, Cu, Ni and W really gave oxides, but it gave the metal in 7. It was off by a mean 122 K (23% of the absolute temperature; +89 K with its sign) in 11 lowest reported temperatures of growth, most of all on the nitrides, against 79 K for guessing their median. In 11 temperatures of decomposition, many only bounds and none on Cu or Ni, it was off by 264 K (51%; +264 K), or 135 K (26%; +84 K) with graphite, against 66 K. Those figures count as 650 °C the 2 that didn't grow below that, and the 7 that didn't decompose (1 with graphite)."], "members": [{"member": "Mo(110)", "note": "Perhaps lower in rev-vdW-DF2, r²SCAN+rVV10, optB88-vdW and RPBE. The precursor's carbon has no sink in the model's main runs, so any that stays shuts the face, and limits the growth by assumption. A lack of deposition by the precursor alone, or a window's upper end, is therefore no sign that it's stable. In the other limit, if its carbon can also become graphite with no barrier, which may be too easy, the precursor alone first goes on depositing at 525 °C in rev-vdW-DF2. Only bare C atoms and chains become graphite, so any other fragments can jam the face, and delay that by over 100 K.", "rev-vdW-DF2": 323.0, "r²SCAN+rVV10": 323.0, "optB88-vdW": 323.0, "RPBE": 323.0}, {"member": "Mo(111)", "note": "Perhaps lower in rev-vdW-DF2, r²SCAN+rVV10, optB88-vdW and RPBE. The precursor's carbon has no sink in the model's main runs, so any that stays shuts the face, and limits the growth by assumption. A lack of deposition by the precursor alone, or a window's upper end, is therefore no sign that it's stable. In the other limit, if its carbon can also become graphite with no barrier, which may be too easy, the precursor alone first goes on depositing at 225 °C in rev-vdW-DF2. Only bare C atoms and chains become graphite, so any other fragments can jam the face, and delay that by over 100 K. Near or below the simulated amounts of N*, DFT's layers rebuild the face or react, so their saturation is unsure, and a real face may go on reacting.", "rev-vdW-DF2": 323.0, "r²SCAN+rVV10": 323.0, "optB88-vdW": 323.0, "RPBE": 323.0}, {"member": "Mo(321)", "note": "Perhaps lower in rev-vdW-DF2, r²SCAN+rVV10, optB88-vdW and RPBE. In the model all sites are alike, and each fragment and top has the best place that was found, so on this face every site can act as the step's edge, and the terraces have no paths of their own. The precursor's carbon has no sink in the model's main runs, so any that stays shuts the face, and limits the growth by assumption. A lack of deposition by the precursor alone, or a window's upper end, is therefore no sign that it's stable. In the other limit, if its carbon can also become graphite with no barrier, which may be too easy, the precursor alone first goes on depositing at 300 °C in rev-vdW-DF2. Only bare C atoms and chains become graphite, so any other fragments can jam the face, and delay that by over 100 K. Near or below the simulated amounts of C*, DFT's layers rebuild the face or react, so their saturation is unsure, and a real face may go on reacting.", "rev-vdW-DF2": 323.0, "r²SCAN+rVV10": 323.0, "optB88-vdW": 323.0, "RPBE": 323.0}], "agreement": {"margin": 25.0, "all methods but RPBE": {"on_each_member's_sign": {"agree": 3, "disagree": 0}, "on_each_pair's_order": {"agree": 0, "disagree": 0, "too_close_to_tell": 3}}, "all methods": {"on_each_member's_sign": {"agree": 3, "disagree": 0}, "on_each_pair's_order": {"agree": 0, "disagree": 0, "too_close_to_tell": 3}}, "r²SCAN+rVV10 against rev-vdW-DF2": {"on_each_member's_sign": {"agree": 3, "disagree": 0}, "on_each_pair's_order": {"agree": 0, "disagree": 0, "too_close_to_tell": 3}, "mean_difference": 0.0, "mean_absolute_difference_as_percent_of_the_mean_size": 0.0, "mean_absolute_difference_in_changes_between_members_as_percent_of_their_mean_size": null}, "optB88-vdW against rev-vdW-DF2": {"on_each_member's_sign": {"agree": 3, "disagree": 0}, "on_each_pair's_order": {"agree": 0, "disagree": 0, "too_close_to_tell": 3}, "mean_difference": 0.0, "mean_absolute_difference_as_percent_of_the_mean_size": 0.0, "mean_absolute_difference_in_changes_between_members_as_percent_of_their_mean_size": null}, "RPBE against rev-vdW-DF2": {"on_each_member's_sign": {"agree": 3, "disagree": 0}, "on_each_pair's_order": {"agree": 0, "disagree": 0, "too_close_to_tell": 3}, "mean_difference": 0.0, "mean_absolute_difference_as_percent_of_the_mean_size": 0.0, "mean_absolute_difference_in_changes_between_members_as_percent_of_their_mean_size": null}}}, {"quantity": "the lowest temperature at which the precursor by itself goes on depositing if its carbon can also become graphite with no barrier, in K", "methods_and_checks": ["Our own mean-field simulations of thermal ALD on one face of the film, every 25 °C from 50 to 650 °C, with rate constants from plane-wave DFT: rev-vdW-DF2's structures and vibrations, and each functional's single points. Doses are 10 Pa of the precursor for 2 s and 100 Pa of each co-reactant for 10 s. optB88-vdW is close kin to rev-vdW-DF2, and RPBE has no dispersion, which can give a molecule a false barrier to landing. The model has only the film's own surface and buries free carbon only where a quantity says so, so it can miss the decomposition that ends a real window. It assumes that by-products never return, so that an uphill cycle can run, that a dose of Si or B limits itself, and that just one layer of a compound film can react in a cycle, and mixes freely. It also assumes that H and a co-reactant's own species don't crowd the precursor's, though in DFT's layers they do. Many windows rest on that, so a note gives rev-vdW-DF2's value with shared crowding where it differs. Each cycle has its own list of steps, whose choice can change a carbon-bearing precursor's growth hundreds of times, and decide whether there is any. A full layer can jam, since a step's products need their whole size in it, which can give a false lack of growth. Growth can be very sensitive to those sizes: making one residue 7% smaller cut one cycle's a hundredfold, and giving fragments that differ only in H their own sizes, in place of one, moved some onsets by over 200 K, in several functionals alike. Growth counts as the film's where it's near its composition, the precursor doesn't go on depositing with its residues, and no one foreign solid stays favoured, with over one atom a nm² of its foreign elements on the face, through all the doses (in unlimited growth, the precursor's) of the last cycle, or of most of the last ones where they swing. One usually is after some dose, so a real film may be impure. Growth doesn't count as self-limited where a longer dose of the precursor, or of a co-reactant with Al or Zn, was found to raise the deposit steeply, to several layers. All four functionals put every checked deposition from a halide, a carbonyl or RuO4 too far uphill, by about half of its enthalpy's mean size, so a lack of growth, or etching, may be false even where they agree. This model missed our pass mark against published processes (70% of each outcome right, and temperatures within 50 K, better than guessing their median and 75% in order). So did an earlier version, whose cases guided its changes. It ran at its own doses, on flat faces, and is fitted to no case, but wasn't built blind to any. Growth counted, self-limited or not, at any temperature that the paper tried, unless one foreign solid stayed favoured. The figures are rev-vdW-DF2's. Its new cases are too few for a pass. Of 6 processes that grew the metal, it grew it in 3, but all of those are just old cases with one more dose. In 6 that grew an oxide or a nitride, it grew no metal, but nothing else either. For 7 precursors, its temperatures of decomposition were a mean 219 K from the published ones (42% of the absolute temperature; +162 K with its sign), or 120 K (23%; +40 K) if their carbon can become graphite, against 85 K for guessing their median. Many of the published ones are only upper bounds, and one is disputed. On the old cases, which are no test of the changes, it grew the metal in 19 of the 24 that did (RPBE in 4, and rev-vdW-DF2 in 2 if every adsorbate crowds every other), and wrongly in 3 of the 11 that didn't. It was off by 78 K (16%; +58 K) in 18 lowest reported temperatures of growth, against 47 K for guessing, and by 267 K (50%; +255 K) in 8 of decomposition, or 126 K (24%; +37 K) with graphite, against 86 K. Temperatures outside 50 to 650 °C count as those ends, and without graphite 9 of the 15 precursors didn't decompose below 650 °C. Most of the processes that grew the metal burn the ligands of Ru, Rh or Ir, and none confirms the model's growth from a chloride, or of a silicide or an aluminide. The model also missed our pass mark on published processes for Co, Cu, Ni, Pt, W and four nitrides, with no silicide or aluminide among them. They were listed beforehand, but the model was then changed after runs on closely related cycles, and a few weren't calculated. In rev-vdW-DF2 it grew the metal in 13 of 15 that did (7 if every adsorbate crowds every other, and 4 in RPBE), though two of those were only a Cu precursor's own decomposition. The count stayed at 13 until more of nitrogen's steps were added, which made it 14, but that came after these results had been seen, so the gain is no test. It grew the metal in just 2 of 12 more that had been set aside as poorer tests. It grew a conducting nitride in 2 of 10 that did, and only from 450 °C. Of 28 that gave an oxide, another nitride or nothing, it wrongly grew the conductor in 11 (4 with that crowding), and nothing in 14. With O₂ or O₃ as the only co-reactant, all 12 processes of Co, Cu, Ni and W really gave oxides, but it gave the metal in 7. It was off by a mean 122 K (23% of the absolute temperature; +89 K with its sign) in 11 lowest reported temperatures of growth, most of all on the nitrides, against 79 K for guessing their median. In 11 temperatures of decomposition, many only bounds and none on Cu or Ni, it was off by 264 K (51%; +264 K), or 135 K (26%; +84 K) with graphite, against 66 K. Those figures count as 650 °C the 2 that didn't grow below that, and the 7 that didn't decompose (1 with graphite)."], "members": [{"member": "Mo(110)", "note": "No temperature can be given in RPBE. The precursor's carbon has no sink in the model's main runs, so any that stays shuts the face, and limits the growth by assumption. A lack of deposition by the precursor alone, or a window's upper end, is therefore no sign that it's stable. In the other limit, if its carbon can also become graphite with no barrier, which may be too easy, the precursor alone first goes on depositing at 525 °C in rev-vdW-DF2. Only bare C atoms and chains become graphite, so any other fragments can jam the face, and delay that by over 100 K.", "rev-vdW-DF2": 798.0, "r²SCAN+rVV10": 848.0, "optB88-vdW": 798.0}, {"member": "Mo(111)", "note": "No temperature can be given in RPBE. Perhaps lower in optB88-vdW. With shared crowding, 323 K. The precursor's carbon has no sink in the model's main runs, so any that stays shuts the face, and limits the growth by assumption. A lack of deposition by the precursor alone, or a window's upper end, is therefore no sign that it's stable. In the other limit, if its carbon can also become graphite with no barrier, which may be too easy, the precursor alone first goes on depositing at 225 °C in rev-vdW-DF2. Only bare C atoms and chains become graphite, so any other fragments can jam the face, and delay that by over 100 K. Near or below the simulated amounts of N*, DFT's layers rebuild the face or react, so their saturation is unsure, and a real face may go on reacting.", "rev-vdW-DF2": 498.0, "r²SCAN+rVV10": 523.0, "optB88-vdW": 323.0}, {"member": "Mo(321)", "note": "No temperature can be given in RPBE. With shared crowding, 323 K. In the model all sites are alike, and each fragment and top has the best place that was found, so on this face every site can act as the step's edge, and the terraces have no paths of their own. The precursor's carbon has no sink in the model's main runs, so any that stays shuts the face, and limits the growth by assumption. A lack of deposition by the precursor alone, or a window's upper end, is therefore no sign that it's stable. In the other limit, if its carbon can also become graphite with no barrier, which may be too easy, the precursor alone first goes on depositing at 300 °C in rev-vdW-DF2. Only bare C atoms and chains become graphite, so any other fragments can jam the face, and delay that by over 100 K. Near or below the simulated amounts of C*, DFT's layers rebuild the face or react, so their saturation is unsure, and a real face may go on reacting.", "rev-vdW-DF2": 573.0, "r²SCAN+rVV10": 573.0, "optB88-vdW": 573.0}], "agreement": {"margin": 25.0, "all methods": {"on_each_member's_sign": {"agree": 3, "disagree": 0}, "on_each_pair's_order": {"agree": 3, "disagree": 0}}, "r²SCAN+rVV10 against rev-vdW-DF2": {"on_each_member's_sign": {"agree": 3, "disagree": 0}, "on_each_pair's_order": {"agree": 3, "disagree": 0}, "mean_difference": 25.0, "mean_absolute_difference_as_percent_of_the_mean_size": 4.0, "mean_absolute_difference_in_changes_between_members_as_percent_of_their_mean_size": 16.7}, "optB88-vdW against rev-vdW-DF2": {"on_each_member's_sign": {"agree": 3, "disagree": 0}, "on_each_pair's_order": {"agree": 3, "disagree": 0}, "mean_difference": -58.3, "mean_absolute_difference_as_percent_of_the_mean_size": 9.4, "mean_absolute_difference_in_changes_between_members_as_percent_of_their_mean_size": 58.3}}}, {"quantity": "the width of the film's window of self-limited growth up to 400 °C, in K (25 for each temperature in it)", "methods_and_checks": ["Our own mean-field simulations of thermal ALD on one face of the film, every 25 °C from 50 to 650 °C, with rate constants from plane-wave DFT: rev-vdW-DF2's structures and vibrations, and each functional's single points. Doses are 10 Pa of the precursor for 2 s and 100 Pa of each co-reactant for 10 s. optB88-vdW is close kin to rev-vdW-DF2, and RPBE has no dispersion, which can give a molecule a false barrier to landing. The model has only the film's own surface and buries free carbon only where a quantity says so, so it can miss the decomposition that ends a real window. It assumes that by-products never return, so that an uphill cycle can run, that a dose of Si or B limits itself, and that just one layer of a compound film can react in a cycle, and mixes freely. It also assumes that H and a co-reactant's own species don't crowd the precursor's, though in DFT's layers they do. Many windows rest on that, so a note gives rev-vdW-DF2's value with shared crowding where it differs. Each cycle has its own list of steps, whose choice can change a carbon-bearing precursor's growth hundreds of times, and decide whether there is any. A full layer can jam, since a step's products need their whole size in it, which can give a false lack of growth. Growth can be very sensitive to those sizes: making one residue 7% smaller cut one cycle's a hundredfold, and giving fragments that differ only in H their own sizes, in place of one, moved some onsets by over 200 K, in several functionals alike. Growth counts as the film's where it's near its composition, the precursor doesn't go on depositing with its residues, and no one foreign solid stays favoured, with over one atom a nm² of its foreign elements on the face, through all the doses (in unlimited growth, the precursor's) of the last cycle, or of most of the last ones where they swing. One usually is after some dose, so a real film may be impure. Growth doesn't count as self-limited where a longer dose of the precursor, or of a co-reactant with Al or Zn, was found to raise the deposit steeply, to several layers. All four functionals put every checked deposition from a halide, a carbonyl or RuO4 too far uphill, by about half of its enthalpy's mean size, so a lack of growth, or etching, may be false even where they agree. This model missed our pass mark against published processes (70% of each outcome right, and temperatures within 50 K, better than guessing their median and 75% in order). So did an earlier version, whose cases guided its changes. It ran at its own doses, on flat faces, and is fitted to no case, but wasn't built blind to any. Growth counted, self-limited or not, at any temperature that the paper tried, unless one foreign solid stayed favoured. The figures are rev-vdW-DF2's. Its new cases are too few for a pass. Of 6 processes that grew the metal, it grew it in 3, but all of those are just old cases with one more dose. In 6 that grew an oxide or a nitride, it grew no metal, but nothing else either. For 7 precursors, its temperatures of decomposition were a mean 219 K from the published ones (42% of the absolute temperature; +162 K with its sign), or 120 K (23%; +40 K) if their carbon can become graphite, against 85 K for guessing their median. Many of the published ones are only upper bounds, and one is disputed. On the old cases, which are no test of the changes, it grew the metal in 19 of the 24 that did (RPBE in 4, and rev-vdW-DF2 in 2 if every adsorbate crowds every other), and wrongly in 3 of the 11 that didn't. It was off by 78 K (16%; +58 K) in 18 lowest reported temperatures of growth, against 47 K for guessing, and by 267 K (50%; +255 K) in 8 of decomposition, or 126 K (24%; +37 K) with graphite, against 86 K. Temperatures outside 50 to 650 °C count as those ends, and without graphite 9 of the 15 precursors didn't decompose below 650 °C. Most of the processes that grew the metal burn the ligands of Ru, Rh or Ir, and none confirms the model's growth from a chloride, or of a silicide or an aluminide. The model also missed our pass mark on published processes for Co, Cu, Ni, Pt, W and four nitrides, with no silicide or aluminide among them. They were listed beforehand, but the model was then changed after runs on closely related cycles, and a few weren't calculated. In rev-vdW-DF2 it grew the metal in 13 of 15 that did (7 if every adsorbate crowds every other, and 4 in RPBE), though two of those were only a Cu precursor's own decomposition. The count stayed at 13 until more of nitrogen's steps were added, which made it 14, but that came after these results had been seen, so the gain is no test. It grew the metal in just 2 of 12 more that had been set aside as poorer tests. It grew a conducting nitride in 2 of 10 that did, and only from 450 °C. Of 28 that gave an oxide, another nitride or nothing, it wrongly grew the conductor in 11 (4 with that crowding), and nothing in 14. With O₂ or O₃ as the only co-reactant, all 12 processes of Co, Cu, Ni and W really gave oxides, but it gave the metal in 7. It was off by a mean 122 K (23% of the absolute temperature; +89 K with its sign) in 11 lowest reported temperatures of growth, most of all on the nitrides, against 79 K for guessing their median. In 11 temperatures of decomposition, many only bounds and none on Cu or Ni, it was off by 264 K (51%; +264 K), or 135 K (26%; +84 K) with graphite, against 66 K. Those figures count as 650 °C the 2 that didn't grow below that, and the 7 that didn't decompose (1 with graphite)."], "members": [{"member": "Mo(110)", "note": "The precursor's carbon has no sink in the model's main runs, so any that stays shuts the face, and limits the growth by assumption. A lack of deposition by the precursor alone, or a window's upper end, is therefore no sign that it's stable. In the other limit, if its carbon can also become graphite with no barrier, which may be too easy, the precursor alone first goes on depositing at 525 °C in rev-vdW-DF2. Only bare C atoms and chains become graphite, so any other fragments can jam the face, and delay that by over 100 K. Near or below the simulated amounts of O*, DFT's layers rebuild the face or react, so their saturation is unsure, and a real face may go on reacting.", "rev-vdW-DF2": 0.0, "r²SCAN+rVV10": 0.0, "optB88-vdW": 0.0, "RPBE": 0.0}, {"member": "Mo(111)", "note": "The precursor's carbon has no sink in the model's main runs, so any that stays shuts the face, and limits the growth by assumption. A lack of deposition by the precursor alone, or a window's upper end, is therefore no sign that it's stable. In the other limit, if its carbon can also become graphite with no barrier, which may be too easy, the precursor alone first goes on depositing at 225 °C in rev-vdW-DF2. Only bare C atoms and chains become graphite, so any other fragments can jam the face, and delay that by over 100 K. At 175 °C in rev-vdW-DF2 the cycles don't settle, but swing, and their mean is given. Such swings need the model's uniform layer, and may not be real. Near or below the simulated amounts of N* and O*, DFT's layers rebuild the face or react, so their saturation is unsure, and a real face may go on reacting.", "rev-vdW-DF2": 0.0, "r²SCAN+rVV10": 0.0, "optB88-vdW": 0.0, "RPBE": 0.0}, {"member": "Mo(321)", "note": "With shared crowding, 0 K. The precursor's own deposition leaves 0 K of rev-vdW-DF2's window if its carbon can also become graphite with no barrier. At 375 °C rev-vdW-DF2 favours solid MoC after Mo(N(CH3)2)4, by 0.31 eV an atom; and MoO2 after HCOOH, by 0.59 eV an atom. The model keeps such atoms on top, for another dose to remove, so a real film may be less pure, or that solid. In the model all sites are alike, and each fragment and top has the best place that was found, so on this face every site can act as the step's edge, and the terraces have no paths of their own. The precursor's carbon has no sink in the model's main runs, so any that stays shuts the face, and limits the growth by assumption. A lack of deposition by the precursor alone, or a window's upper end, is therefore no sign that it's stable. In the other limit, if its carbon can also become graphite with no barrier, which may be too easy, the precursor alone first goes on depositing at 300 °C in rev-vdW-DF2. Only bare C atoms and chains become graphite, so any other fragments can jam the face, and delay that by over 100 K. Near or below the simulated amounts of C* and O*, DFT's layers rebuild the face or react, so their saturation is unsure, and a real face may go on reacting.", "rev-vdW-DF2": 75.0, "r²SCAN+rVV10": 25.0, "optB88-vdW": 50.0, "RPBE": 0.0}], "agreement": {"margin": 25.0, "all methods but RPBE": {"on_each_member's_sign": {"agree": 0, "disagree": 0, "too_close_to_tell": 3}, "on_each_pair's_order": {"agree": 0, "disagree": 0, "too_close_to_tell": 3}}, "all methods": {"on_each_member's_sign": {"agree": 0, "disagree": 0, "too_close_to_tell": 3}, "on_each_pair's_order": {"agree": 0, "disagree": 0, "too_close_to_tell": 3}}, "r²SCAN+rVV10 against rev-vdW-DF2": {"on_each_member's_sign": {"agree": 0, "disagree": 0, "too_close_to_tell": 3}, "on_each_pair's_order": {"agree": 0, "disagree": 0, "too_close_to_tell": 3}, "mean_difference": -16.7, "mean_absolute_difference_as_percent_of_the_mean_size": null, "mean_absolute_difference_in_changes_between_members_as_percent_of_their_mean_size": 66.7}, "optB88-vdW against rev-vdW-DF2": {"on_each_member's_sign": {"agree": 1, "disagree": 0, "too_close_to_tell": 2}, "on_each_pair's_order": {"agree": 2, "disagree": 0, "too_close_to_tell": 1}, "mean_difference": -8.33, "mean_absolute_difference_as_percent_of_the_mean_size": null, "mean_absolute_difference_in_changes_between_members_as_percent_of_their_mean_size": 33.3}, "RPBE against rev-vdW-DF2": {"on_each_member's_sign": {"agree": 0, "disagree": 0, "too_close_to_tell": 3}, "on_each_pair's_order": {"agree": 0, "disagree": 0, "too_close_to_tell": 3}, "mean_difference": -25.0, "mean_absolute_difference_as_percent_of_the_mean_size": null, "mean_absolute_difference_in_changes_between_members_as_percent_of_their_mean_size": 100.0}}}]}